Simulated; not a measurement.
{"material": "Pnma Zr₃N₄(100) on I4₁/a BaAu₂O₄(100)", "family": "junctions of semiconductors and insulators", "design": {"substrate": "BaAu2O4", "film": "Zr3N4", "fit": 1}, "method": "One abrupt interface between two stoichiometric slabs in vacuum, at 0 K, with the film strained to the substrate. Indices are on the axes of each space group's standard setting. Each crystal was relaxed beforehand in r²SCAN+rVV10 in VASP. The learned potential PET-MAD ranked its faces and endings, and with D3 chose the arrangement, and but for magnetic metals and some other magnets set the film's thinning and inner displacements and each slab's far face, which DFT holds as they are. r²SCAN+rVV10 in our DFT code (PAW, 480 eV, dipole correction) relaxed up to 6 Å on each side of the interface, and the same atoms of each slab alone, for up to three pairs of endings. The values are those of the pair with the highest work of separation less the cost of its two cuts, which is the potential's less what the bare slabs gain in DFT. Band edges are those of the unstrained bulk crystals in HSE06, plus any spin–orbit shift from r²SCAN in VASP, lined up by the atoms' potentials in each slab's middle, and followed to the interface along any field there.", "check_against_measurements": {"summary": "The valence offsets were compared with published measurements on 103 pairs, whatever face was measured, and the conduction offsets on 40, many of them derived from measured gaps. They were 0.91 and 0.93 eV off (root mean square). Half of the valence offsets were within 0.38 eV, but 19 missed by over 1 eV, and the worst by 3.9 eV. Sorted afterwards, those with a face that is said to be made neutral by a partly filled plane, or with a warning of a field, did no better than predicting no change, and those with a gap of over 6 eV were about 1.2 eV off. The work and the dipole are unchecked. About a fifth of the library was added after this comparison: most of its magnets, ordered alloys and semimetals, every crystal of over 24 atoms, and those with Pr, Nd or a noble gas.", "properties": {"valence offset": {"bar": "missed, with a mean error in a change of 0.92 eV, against a bar of 0.35 and 1.76 for predicting no change", "least_change_taken_as_resolved": "0.95 eV"}, "conduction offset": {"bar": "missed, with a mean error in a change of 0.70 eV, against a bar of 0.35 and 1.42 for predicting no change", "least_change_taken_as_resolved": "0.95 eV"}}}, "known_limit": "Our DFT code often warns that a k-mesh, which is shifted off Γ, lacks the crystal's symmetry. For 107 bulk crystals with that warning, the HSE06 gaps were within 0.1 eV of VASP's. Its effect on the slabs is untested.", "warnings": ["Only those faces of Zr₃N₄ that have small cells were tried, so it may have one of lower energy.", "Nothing tests how far the two crystals would react in time, or whether this interface could be grown. Other faces, endings or oxygen contents can give very different values."], "caution": "Some of these results are doubtful; see the notes after them.", "substrate": {"formula": "BaAu2O4", "space_group": "I4_1/a", "lattice_lengths_A": [6.426, 6.426, 10.284], "face": "(100)", "cells_in_the_ending": 1, "outer_planes_before_relaxing": "AuO₂, O₂ at 0.8 Å, Ba₂Au₂ at 1.7 Å, O₂ at 2.7 Å (the cut goes through a plane of Au₂O₄, and leaves it partly filled, with AuO₂)", "on_the_relaxed_bare_face": "each element's outermost atom lies at a depth of 0.0 Å for Au, 0.0 Å for O and 1.3 Å for Ba", "hse06_gap_eV": 3.01, "r2scan_rvv10_gap_without_spin_orbit_coupling_eV": 1.83, "spin_orbit_coupling_included": true, "bare_ionisation_energy_eV": 6.91, "bare_electron_affinity_eV": 3.91}, "film": {"formula": "Zr3N4", "space_group": "Pnma", "lattice_lengths_A": [9.764, 3.279, 10.813], "face": "(100)", "cells_in_the_ending": 1, "outer_planes_before_relaxing": "ZrN, N at 1.2 Å, ZrN at 1.6 Å, Zr at 1.9 Å (the cut goes through a plane of ZrN₂, and leaves it partly filled, with ZrN)", "on_the_relaxed_bare_face": "each element's outermost atom lies at a depth of 0.0 Å for N and 0.5 Å for Zr", "note": "The lattice lengths are the unstrained crystal's, and the bare levels the strained film's.", "hse06_gap_eV": 1.95, "r2scan_rvv10_gap_without_spin_orbit_coupling_eV": 1.4, "spin_orbit_coupling_included": true, "bare_ionisation_energy_eV": 5.68, "bare_electron_affinity_eV": 3.72}, "fit": "2 cells of Zr₃N₄(100) on 1 of BaAu₂O₄(100), with [010] along [010], in 66.1 Å² and 224 atoms; the film is strained by −2.0% and −4.9% in the plane and +3.8% along its normal", "values": {"valence_offset_eV": 1.56, "conduction_offset_eV": 0.51, "work_of_separation_J_per_m2": 3.28, "shortest_distance_across_A": 1.95, "interface_dipole_eV": 0.32, "alignment": "staggered (type II), with the lower conduction edge in BaAu₂O₄ and the higher valence edge in Zr₃N₄"}, "standard_errors": {"work_of_separation_J_per_m2": 0.03, "valence_offset_eV": 0.33, "conduction_offset_eV": 0.33, "interface_dipole_eV": 0.75, "shortest_distance_across_A": 0.03}, "definitions": {"valence_offset_eV": "The film's valence edge less the substrate's.", "conduction_offset_eV": "The film's conduction edge less the substrate's.", "work_of_separation_J_per_m2": "The energy to part the interface into two relaxed slabs, with the film still strained.", "shortest_distance_across_A": "The shortest distance between an atom of the substrate and one of the film.", "interface_dipole_eV": "How far joining raises the film's levels against the substrate's, from where a common vacuum level puts them.", "standard_errors": "Rough allowances for tied endings, a field in a slab, charge in r²SCAN's bands or a semimetal's gap on the k-mesh. They aren't statistical, and leave out the method's own error."}, "search": ["the learned potential PET-MAD, with D3's dispersion, relaxed 126 placings of 9 pairs of endings, and has a work of separation of 3.38 J/m² for this one", "BaAu₂O₄ ends, before relaxing and in one cell of its face, in AuO₂, O₂ at 0.8 Å, Ba₂Au₂ at 1.7 Å, O₂ at 2.7 Å (the cut goes through a plane of Au₂O₄, and leaves it partly filled, with AuO₂)", "Zr₃N₄ ends, before relaxing and in one cell of its face, in ZrN, N at 1.2 Å, ZrN at 1.6 Å, Zr at 1.9 Å (the cut goes through a plane of ZrN₂, and leaves it partly filled, with ZrN)"], "other_endings": ["in the same DFT with BaAu₂O₄ ending in O, AuO₂ at 0.7 Å, O at 1.3 Å, Ba₂Au₂ at 2.3 Å (the cut goes through a plane of O₂, and leaves it partly filled, with O) and Zr₃N₄ ending in N, Zr at 0.7 Å, ZrN at 1.1 Å, N at 1.5 Å (the cut goes through a plane of N₂, and leaves it partly filled, with N), which ranks 0.12 J/m² behind: valence offset +0.93 eV, conduction offset −0.13 eV, dipole −1.16 eV and work of separation 3.34 J/m², with a bare ionisation energy of 7.32 eV for BaAu₂O₄, a bare ionisation energy of 5.24 eV for Zr₃N₄ and Zr–O nearest across (its joined cell's furthest atom, of O, moved 1.16 Å; less sure, for a field in a slab, next to no gap in the joined cell, states deep in a bare slab's gap and a rearranged bare slab)", "in the same DFT with BaAu₂O₄ ending in O, AuO₂ at 0.7 Å, O at 1.3 Å, Ba₂Au₂ at 2.3 Å (the cut goes through a plane of O₂, and leaves it partly filled, with O) and Zr₃N₄ ending in ZrN, N at 0.9 Å, ZrN at 1.3 Å, Zr at 1.6 Å (the cut goes through a plane of ZrN₂, and leaves it partly filled, with ZrN), which ranks 0.37 J/m² behind: valence offset +1.82 eV, conduction offset +0.77 eV, dipole −0.37 eV and work of separation 2.75 J/m², with a bare ionisation energy of 7.32 eV for BaAu₂O₄, a bare ionisation energy of 5.14 eV for Zr₃N₄ and N–Au nearest across (its joined cell's furthest atom, of O, moved 1.47 Å; less sure, for a field in a slab, next to no gap in the joined cell, states deep in a bare slab's gap, a rearranged joined cell and a rearranged bare slab)", "another pair of endings ties with the first, in this ranking or in the potential's alone, so its values could have come first"], "bonding": "shortest distance across 1.95 Å (N–Au, the film's atom first); contacts within 1.17 times their covalent radii and 0.7 Å of both atoms' shortest: N–Au 1.5 per nm² at 1.95 Å, Zr–O 10.6 per nm² at 2.06–2.34 Å, N–Ba 4.5 per nm² at 2.82–2.92 Å", "structure": {"cell_A": [[6.426, 0.0, 0.0], [0.0, 10.284, 0.0], [0.0, 0.0, 60.48]], "symbols": "O O Au O O Ba Ba Au Au O O O O Au Au O O O O Ba Ba Au Au O O O O Au Au O O O O Ba Ba Au Au O O O O Au Au O O O O Ba Ba Au Au O O O O Au Au O O O O Ba Ba Au Au O O O O Au Au O O O O Ba Ba Au Au O O Au O O Zr N N Zr N Zr N N Zr N Zr N Zr N N Zr N Zr N Zr N N Zr N Zr N Zr N N Zr N Zr N Zr N N Zr N Zr N Zr N N Zr N Zr N Zr N N Zr N Zr N Zr N N Zr N Zr N Zr N N Zr N Zr N N Zr Zr N N Zr N Zr N N Zr N Zr N Zr N N Zr N Zr N Zr N N Zr N Zr N Zr N N Zr N Zr N Zr N N Zr N Zr N Zr N N Zr N Zr N Zr N N Zr N Zr N Zr N N Zr N Zr N Zr N N Zr N Zr N N Zr", "substrate_atoms": 84, "positions_from_the_learned_potential_A": [[4.45, 7.69, 7.75], [1.67, 10.25, 7.87], [6.34, 7.29, 7.84], [1.77, 7.36, 8.42], [4.47, 0.34, 8.47], [0.03, 1.73, 8.76], [3.27, 5.44, 9.24], [1.53, 9.11, 9.41], [4.47, 8.9, 9.37], [1.47, 0.51, 10.48], [4.62, 7.2, 10.47], [2.29, 3.1, 10.7], [5.47, 4.66, 10.72], [3.23, 1.34, 10.9], [6.41, 6.41, 10.92], [4.17, 9.87, 11.1], [0.97, 8.14, 11.12], [4.98, 2.15, 11.42], [1.74, 5.59, 11.46], [3.17, 7.73, 12.56], [6.38, 0.01, 12.53], [4.84, 3.86, 12.44], [1.61, 3.85, 12.44], [4.71, 5.62, 13.43], [1.49, 2.09, 13.43], [5.48, 8.19, 13.97], [2.27, 9.8, 13.97], [0.0, 6.43, 14.09], [3.21, 1.29, 14.09], [0.95, 4.66, 14.2], [4.16, 3.05, 14.2], [1.72, 7.23, 14.75], [4.93, 0.48, 14.75], [6.43, 2.57, 15.69], [3.21, 5.14, 15.69], [1.61, 9.0, 15.69], [4.82, 9.0, 15.69], [1.49, 0.48, 16.64], [4.71, 7.23, 16.64], [2.27, 3.05, 17.19], [5.48, 4.66, 17.19], [3.21, 1.29, 17.3], [0.0, 6.43, 17.3], [4.16, 9.8, 17.41], [0.95, 8.19, 17.41], [4.93, 2.09, 17.96], [1.72, 5.62, 17.96], [3.21, 7.71, 18.91], [0.0, 0.0, 18.91], [4.82, 3.86, 18.91], [1.61, 3.86, 18.91], [4.71, 5.62, 19.85], [1.49, 2.09, 19.85], [5.48, 8.19, 20.4], [2.27, 9.8, 20.4], [0.0, 6.43, 20.51], [3.21, 1.29, 20.51], [0.95, 4.66, 20.63], [4.16, 3.05, 20.63], [1.72, 7.23, 21.17], [4.93, 0.48, 21.17], [0.03, 2.53, 22.13], [3.24, 5.1, 22.04], [1.57, 9.01, 22.13], [4.85, 9.01, 22.11], [1.52, 0.41, 23.25], [4.65, 7.22, 23.04], [2.26, 2.98, 23.57], [5.36, 4.64, 23.68], [3.26, 1.26, 23.76], [6.34, 6.41, 23.72], [4.33, 9.87, 23.86], [0.74, 8.24, 23.8], [5.04, 2.02, 24.33], [1.74, 5.66, 24.18], [3.02, 7.99, 24.94], [6.13, 0.27, 25.94], [4.98, 3.68, 25.41], [1.79, 3.97, 25.23], [4.69, 5.36, 26.42], [1.55, 2.46, 26.56], [2.66, 0.98, 27.38], [1.46, 5.03, 26.85], [4.96, 2.57, 27.09], [1.47, 2.83, 52.29], [3.08, 1.75, 52.73], [1.48, 9.49, 51.2], [3.08, 5.63, 51.0], [1.47, 4.94, 52.02], [3.08, 0.47, 51.0], [3.08, 7.17, 49.74], [1.47, 2.03, 50.33], [1.48, 8.42, 49.44], [3.08, 4.65, 49.18], [1.47, 3.41, 48.81], [3.08, 9.9, 48.67], [1.47, 0.74, 47.75], [3.08, 2.25, 47.66], [1.48, 7.5, 47.36], [3.08, 6.05, 47.46], [1.48, 4.68, 46.47], [3.08, 8.66, 46.11], [1.47, 9.98, 46.06], [3.08, 3.21, 45.76], [3.08, 6.79, 45.14], [1.47, 2.17, 44.94], [1.47, 5.76, 44.31], [3.08, 9.26, 44.01], [1.47, 0.3, 43.98], [3.08, 4.28, 43.61], [1.47, 2.98, 42.73], [3.08, 1.51, 42.63], [1.47, 6.65, 42.38], [3.08, 8.13, 42.28], [1.47, 9.42, 41.4], [3.08, 5.44, 41.04], [1.48, 4.11, 41.0], [3.08, 0.62, 40.7], [3.08, 7.31, 40.06], [1.47, 1.65, 39.87], [1.48, 8.35, 39.25], [3.08, 4.84, 38.95], [1.48, 3.52, 38.91], [3.08, 9.83, 38.54], [1.48, 0.83, 37.66], [3.08, 2.31, 37.56], [1.47, 7.45, 37.32], [3.08, 5.97, 37.22], [1.48, 4.68, 36.34], [3.08, 8.66, 35.98], [1.47, 9.98, 35.93], [3.08, 3.21, 35.63], [3.08, 6.79, 35.01], [1.47, 2.17, 34.81], [1.47, 5.76, 34.18], [3.08, 9.26, 33.88], [1.47, 0.3, 33.84], [3.08, 4.28, 33.48], [1.46, 2.98, 32.57], [3.06, 1.48, 32.63], [1.48, 6.75, 32.28], [3.09, 8.23, 32.08], [1.49, 9.51, 31.31], [3.04, 5.51, 30.94], [1.44, 4.27, 30.97], [3.05, 0.76, 30.6], [3.08, 7.26, 29.74], [1.48, 1.97, 30.05], [1.47, 8.67, 29.03], [3.06, 4.62, 28.9], [1.41, 3.51, 28.6], [3.16, 9.96, 28.73], [1.51, 7.61, 27.25], [3.1, 6.31, 27.69], [4.69, 2.83, 52.29], [6.29, 1.75, 52.73], [4.69, 9.49, 51.2], [6.29, 5.63, 51.0], [4.68, 4.94, 52.02], [6.29, 0.47, 51.0], [6.3, 7.17, 49.74], [4.69, 2.03, 50.33], [4.69, 8.42, 49.44], [6.29, 4.65, 49.18], [4.69, 3.41, 48.81], [6.29, 9.9, 48.67], [4.69, 0.74, 47.75], [6.29, 2.25, 47.66], [4.69, 7.5, 47.36], [6.3, 6.05, 47.46], [4.69, 4.68, 46.47], [6.29, 8.66, 46.11], [4.69, 9.98, 46.06], [6.29, 3.21, 45.76], [6.29, 6.79, 45.14], [4.69, 2.17, 44.94], [4.69, 5.76, 44.31], [6.29, 9.26, 44.01], [4.69, 0.3, 43.98], [6.29, 4.28, 43.61], [4.69, 2.98, 42.73], [6.29, 1.51, 42.63], [4.69, 6.65, 42.38], [6.29, 8.13, 42.28], [4.69, 9.42, 41.4], [6.3, 5.44, 41.04], [4.69, 4.11, 41.0], [6.29, 0.62, 40.7], [6.29, 7.31, 40.06], [4.69, 1.65, 39.87], [4.69, 8.35, 39.25], [6.3, 4.84, 38.95], [4.69, 3.52, 38.91], [6.29, 9.83, 38.54], [4.69, 0.83, 37.66], [6.29, 2.31, 37.56], [4.69, 7.45, 37.32], [6.29, 5.97, 37.22], [4.69, 4.68, 36.34], [6.29, 8.66, 35.98], [4.69, 9.98, 35.93], [6.29, 3.21, 35.63], [6.29, 6.79, 35.01], [4.69, 2.17, 34.81], [4.69, 5.76, 34.18], [6.29, 9.26, 33.88], [4.69, 0.3, 33.84], [6.29, 4.28, 33.48], [4.7, 2.94, 32.53], [6.32, 1.48, 32.62], [4.69, 6.76, 32.29], [6.3, 8.22, 32.08], [4.69, 9.49, 31.32], [6.29, 5.53, 30.89], [4.68, 4.33, 31.02], [6.32, 0.73, 30.54], [6.34, 7.31, 29.74], [4.69, 1.95, 30.36], [4.73, 8.64, 29.1], [6.22, 4.72, 28.85], [4.67, 3.4, 28.94], [6.3, 9.99, 28.72], [4.66, 7.67, 27.28], [6.28, 6.36, 27.5]], "relaxed_positions_A": [[4.45, 7.69, 7.75], [1.67, 10.25, 7.87], [6.34, 7.29, 7.84], [1.77, 7.36, 8.42], [4.47, 0.34, 8.47], [0.03, 1.73, 8.76], [3.27, 5.44, 9.24], [1.53, 9.11, 9.41], [4.47, 8.9, 9.37], [1.47, 0.51, 10.48], [4.62, 7.2, 10.47], [2.29, 3.1, 10.7], [5.47, 4.66, 10.72], [3.23, 1.34, 10.9], [6.41, 6.41, 10.92], [4.17, 9.87, 11.1], [0.97, 8.14, 11.12], [4.98, 2.15, 11.42], [1.74, 5.59, 11.46], [3.17, 7.73, 12.56], [6.38, 0.01, 12.53], [4.84, 3.86, 12.44], [1.61, 3.85, 12.44], [4.71, 5.62, 13.43], [1.49, 2.09, 13.43], [5.48, 8.19, 13.97], [2.27, 9.8, 13.97], [0.0, 6.43, 14.09], [3.21, 1.29, 14.09], [0.95, 4.66, 14.2], [4.16, 3.05, 14.2], [1.72, 7.23, 14.75], [4.93, 0.48, 14.75], [6.43, 2.57, 15.69], [3.21, 5.14, 15.69], [1.61, 9.0, 15.69], [4.82, 9.0, 15.69], [1.49, 0.48, 16.64], [4.71, 7.23, 16.64], [2.27, 3.05, 17.19], [5.48, 4.66, 17.19], [3.21, 1.29, 17.3], [0.0, 6.43, 17.3], [4.16, 9.8, 17.41], [0.95, 8.19, 17.41], [4.93, 2.09, 17.96], [1.72, 5.62, 17.96], [3.21, 7.71, 18.91], [0.0, 0.0, 18.91], [4.82, 3.86, 18.91], [1.61, 3.86, 18.91], [4.71, 5.62, 19.85], [1.49, 2.09, 19.85], [5.48, 8.19, 20.4], [2.27, 9.8, 20.4], [0.0, 6.43, 20.51], [3.21, 1.29, 20.51], [0.95, 4.66, 20.63], [4.16, 3.05, 20.63], [1.72, 7.23, 21.17], [4.93, 0.48, 21.17], [0.03, 2.53, 22.14], [3.25, 5.11, 22.02], [1.59, 9.0, 22.13], [4.85, 9.0, 22.11], [1.56, 0.42, 23.22], [4.66, 7.22, 23.02], [2.36, 2.99, 23.51], [5.35, 4.65, 23.67], [3.31, 1.25, 23.76], [6.35, 6.41, 23.7], [4.33, 9.83, 23.88], [0.77, 8.22, 23.8], [5.1, 1.98, 24.38], [1.74, 5.67, 24.12], [3.07, 7.89, 24.96], [6.19, 0.18, 25.94], [5.04, 3.69, 25.43], [1.82, 3.97, 25.15], [4.68, 5.4, 26.39], [1.63, 2.4, 26.4], [2.68, 1.01, 27.47], [1.35, 5.01, 26.77], [5.22, 2.59, 27.15], [1.39, 2.77, 52.37], [3.0, 1.69, 52.82], [1.39, 9.43, 51.29], [2.99, 5.57, 51.09], [1.38, 4.88, 52.11], [3.0, 0.41, 51.09], [3.0, 7.12, 49.83], [1.39, 1.97, 50.41], [1.4, 8.36, 49.53], [3.0, 4.59, 49.26], [1.39, 3.35, 48.9], [3.0, 9.84, 48.75], [1.39, 0.68, 47.84], [3.0, 2.2, 47.75], [1.39, 7.44, 47.45], [3.0, 6.0, 47.55], [1.39, 4.63, 46.56], [3.0, 8.6, 46.2], [1.39, 9.93, 46.15], [3.0, 3.15, 45.85], [3.0, 6.73, 45.23], [1.39, 2.11, 45.03], [1.39, 5.7, 44.4], [3.0, 9.2, 44.1], [1.39, 0.24, 44.06], [3.0, 4.22, 43.7], [1.39, 2.93, 42.82], [3.0, 1.45, 42.72], [1.39, 6.59, 42.47], [3.0, 8.07, 42.37], [1.39, 9.36, 41.49], [3.0, 5.38, 41.12], [1.39, 4.06, 41.09], [3.0, 0.56, 40.78], [3.0, 7.26, 40.15], [1.39, 1.59, 39.96], [1.39, 8.29, 39.34], [3.0, 4.78, 39.04], [1.39, 3.46, 38.99], [3.0, 9.77, 38.63], [1.39, 0.78, 37.75], [3.0, 2.26, 37.65], [1.39, 7.4, 37.4], [3.0, 5.92, 37.31], [1.39, 4.63, 36.43], [3.0, 8.6, 36.07], [1.39, 9.93, 36.02], [3.0, 3.15, 35.72], [3.0, 6.73, 35.1], [1.39, 2.11, 34.9], [1.39, 5.7, 34.27], [3.0, 9.2, 33.97], [1.39, 0.24, 33.93], [3.0, 4.22, 33.57], [1.38, 2.91, 32.78], [2.98, 1.45, 32.72], [1.39, 6.57, 32.23], [3.02, 8.13, 32.2], [1.41, 9.47, 31.38], [2.93, 5.39, 30.93], [1.37, 3.81, 30.87], [3.03, 0.74, 30.74], [3.04, 7.17, 29.75], [1.33, 2.44, 30.3], [1.39, 8.64, 29.14], [2.94, 4.5, 28.83], [1.28, 3.45, 28.27], [3.06, 9.99, 28.86], [1.45, 7.61, 27.31], [3.03, 6.31, 27.75], [4.6, 2.77, 52.37], [6.21, 1.69, 52.82], [4.61, 9.43, 51.29], [6.21, 5.57, 51.09], [4.6, 4.88, 52.11], [6.21, 0.41, 51.09], [6.22, 7.12, 49.83], [4.61, 1.97, 50.41], [4.61, 8.36, 49.53], [6.21, 4.59, 49.26], [4.6, 3.35, 48.9], [6.21, 9.84, 48.75], [4.6, 0.68, 47.84], [6.21, 2.2, 47.75], [4.61, 7.44, 47.45], [6.22, 6.0, 47.55], [4.61, 4.63, 46.56], [6.21, 8.6, 46.2], [4.6, 9.93, 46.15], [6.21, 3.15, 45.85], [6.21, 6.73, 45.23], [4.61, 2.11, 45.03], [4.6, 5.7, 44.4], [6.21, 9.2, 44.1], [4.6, 0.24, 44.06], [6.21, 4.22, 43.7], [4.6, 2.93, 42.82], [6.21, 1.45, 42.72], [4.61, 6.59, 42.47], [6.21, 8.07, 42.37], [4.6, 9.36, 41.49], [6.21, 5.38, 41.12], [4.61, 4.06, 41.09], [6.21, 0.56, 40.78], [6.21, 7.26, 40.15], [4.6, 1.59, 39.96], [4.61, 8.29, 39.34], [6.21, 4.78, 39.04], [4.61, 3.46, 38.99], [6.21, 9.77, 38.63], [4.61, 0.78, 37.75], [6.21, 2.26, 37.65], [4.6, 7.4, 37.4], [6.21, 5.92, 37.31], [4.61, 4.63, 36.43], [6.21, 8.6, 36.07], [4.6, 9.93, 36.02], [6.21, 3.15, 35.72], [6.21, 6.73, 35.1], [4.61, 2.11, 34.9], [4.6, 5.7, 34.27], [6.21, 9.2, 33.97], [4.6, 0.24, 33.93], [6.21, 4.22, 33.57], [4.61, 2.91, 32.62], [6.22, 1.44, 32.7], [4.62, 6.7, 32.31], [6.21, 8.17, 32.18], [4.59, 9.49, 31.4], [6.23, 5.44, 30.9], [4.59, 4.3, 31.01], [6.25, 0.78, 30.64], [6.24, 7.26, 29.78], [4.6, 1.92, 30.42], [4.68, 8.65, 29.16], [6.18, 4.68, 28.87], [4.6, 3.36, 28.95], [6.27, 10.02, 28.82], [4.6, 7.7, 27.33], [6.21, 6.37, 27.56]], "largest_force_eV_per_A": 0.051}, "notes_on_the_results": {"warnings": ["The slab of BaAu₂O₄ carries a field, by which its levels are put 0.52 eV lower at the interface than in its middle. The values are less sure for that.", "Alone, the slab of BaAu₂O₄ has states deep in its gap, as a face that isn't fully reconstructed does. Its bare levels, the dipole and the work may therefore be far from a real surface's, and so may the line-up where the crystals hardly bond.", "In the slab of Zr₃N₄, the elements' potentials have shifted from the bulk's by amounts that differ by 0.26 eV, and their mean places its edges.", "Zr₃N₄'s bare levels, and so the dipole, are those of its partly filled plane, and may be far from a real surface's. So may the line-up, where the crystals hardly bond.", "The joined cell has next to no gap in r²SCAN, so the offsets depend on how the states there are filled.", "The crystals have begun to react or mix, and the values include that. These atoms have lost at least half of their shortest bonds to their own crystal, and are bonded to the other: 1 Au of BaAu₂O₄ (from O to N) and 1 O of BaAu₂O₄ (from Au to Zr).", "Alone, the slab of BaAu₂O₄ has rearranged, moving an atom of O by 1.2 Å, much as in the joined cell. Its bare levels are that slab's, and the work is measured against it."]}, "run_times": ["structure search with the learned potential PET-MAD and D3 (224 atoms): 1,219 s on 16 vCPUs (AMD EPYC).", "r²SCAN+rVV10 potentials and edges of a bulk crystal in our DFT code, 2 runs (14 to 28 atoms): 6 to 7 s each on 16 vCPUs (AMD EPYC).", "HSE06 band edges of a bulk crystal in our DFT code (14 atoms): 18 s on 16 vCPUs (Intel Xeon).", "HSE06 band edges of a bulk crystal in our DFT code (28 atoms): 8 s on 60 vCPUs (Intel Xeon).", "r²SCAN+rVV10 relaxation of a slab in our DFT code, 8 runs (84 to 224 atoms): 236 to 4,094 s each on 16 vCPUs (Intel Xeon).", "r²SCAN+rVV10 single point of a slab in our DFT code, 8 runs (84 to 224 atoms): 69 to 1,454 s each on 16 vCPUs (Intel Xeon)."]}